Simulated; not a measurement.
{"series": "Adsorption of the hydrogen halides on α-cristobalite SiO₂(101) with 4.9 Cl per nm², beyond DFT", "what_changes": "the halogen", "about": "These values are gathered from the members' own records, and the series may have further members that aren't given here. A pair of members is compared in the methods that have both. The methods disagree on it if two put it in opposite orders, each by more than any stated margin, and it's otherwise too close to tell if one is within that margin. Signs are counted likewise. A percentage is null where the mean size is within the margin. Agreement between methods doesn't show that they're right.", "quantities": [{"quantity": "adsorption energy, in eV", "methods_and_checks": ["Plane-wave PAW DFT, with one adsorbate in a periodic slab's cell. A learned potential proposed the poses, r²SCAN+rVV10 relaxed the best, and the other functionals took its lowest structure, which they relaxed again on metals and left as it was elsewhere, so another form may be lower in them. Each value is for the lowest structure found in which the adsorbate stays whole, counted from the clean slab and the free adsorbate, and is negative for binding. A member that reacted in every start, or in effect in its lowest structure, is missing. Reactions weren't searched for and no barrier was calculated, so a member with no remark on a lower product may be only metastable too. Members can also differ in their cell, as each one's coverage shows, and unlike surfaces in their slab's thickness and in how fully they're ended. The methods beyond DFT are single points on r²SCAN+rVV10's structures. The RPA takes the whole slab and PBEsol's orbitals, and rSE adds renormalised single excitations. A CCSD(T)-corrected value is RPA+rSE's on the slab, or failing that r²SCAN+rVV10's, plus CCSD(T)'s difference from it on a capped cluster."], "members": [{"member": "HF", "note": "0.6 per nm²; hydrogen-bonded; in r²SCAN+rVV10 its class is unchecked against measurements; in CCSD(T) its class is unchecked against measurements", "CCSD(T)-corrected": -0.2, "RPA+rSE": -0.25, "RPA": -0.14, "r²SCAN+rVV10": -0.28, "rev-vdW-DF2": -0.2, "RPBE-D3": -0.15, "HSE06-D3": -0.18, "ωB97M-V": -0.24}, {"member": "HCl", "note": "0.6 per nm²; hydrogen-bonded; in r²SCAN+rVV10 its class is unchecked against measurements; in CCSD(T) its class is unchecked against measurements", "CCSD(T)-corrected": -0.17, "RPA+rSE": -0.17, "RPA": -0.1, "r²SCAN+rVV10": -0.19, "rev-vdW-DF2": -0.15, "RPBE-D3": -0.14, "HSE06-D3": -0.2, "ωB97M-V": -0.19}], "agreement": {"margin": 0.05, "all methods": {"on_each_member's_sign": {"agree": 2, "disagree": 0}, "on_each_pair's_order": {"agree": 0, "disagree": 0, "too_close_to_tell": 1}}, "RPA+rSE against CCSD(T)-corrected": {"on_each_member's_sign": {"agree": 2, "disagree": 0}, "on_each_pair's_order": {"agree": 0, "disagree": 0, "too_close_to_tell": 1}, "mean_difference": -0.025, "mean_absolute_difference_as_percent_of_the_mean_size": 13.5, "mean_absolute_difference_in_changes_between_members_as_percent_of_their_mean_size": null}, "RPA against CCSD(T)-corrected": {"on_each_member's_sign": {"agree": 2, "disagree": 0}, "on_each_pair's_order": {"agree": 0, "disagree": 0, "too_close_to_tell": 1}, "mean_difference": 0.065, "mean_absolute_difference_as_percent_of_the_mean_size": 35.1, "mean_absolute_difference_in_changes_between_members_as_percent_of_their_mean_size": null}, "r²SCAN+rVV10 against CCSD(T)-corrected": {"on_each_member's_sign": {"agree": 2, "disagree": 0}, "on_each_pair's_order": {"agree": 0, "disagree": 0, "too_close_to_tell": 1}, "mean_difference": -0.05, "mean_absolute_difference_as_percent_of_the_mean_size": 27.0, "mean_absolute_difference_in_changes_between_members_as_percent_of_their_mean_size": null}, "rev-vdW-DF2 against CCSD(T)-corrected": {"on_each_member's_sign": {"agree": 2, "disagree": 0}, "on_each_pair's_order": {"agree": 0, "disagree": 0, "too_close_to_tell": 1}, "mean_difference": 0.01, "mean_absolute_difference_as_percent_of_the_mean_size": 5.4, "mean_absolute_difference_in_changes_between_members_as_percent_of_their_mean_size": null}, "RPBE-D3 against CCSD(T)-corrected": {"on_each_member's_sign": {"agree": 2, "disagree": 0}, "on_each_pair's_order": {"agree": 0, "disagree": 0, "too_close_to_tell": 1}, "mean_difference": 0.04, "mean_absolute_difference_as_percent_of_the_mean_size": 21.6, "mean_absolute_difference_in_changes_between_members_as_percent_of_their_mean_size": null}, "HSE06-D3 against CCSD(T)-corrected": {"on_each_member's_sign": {"agree": 2, "disagree": 0}, "on_each_pair's_order": {"agree": 0, "disagree": 0, "too_close_to_tell": 1}, "mean_difference": -0.005, "mean_absolute_difference_as_percent_of_the_mean_size": 13.5, "mean_absolute_difference_in_changes_between_members_as_percent_of_their_mean_size": null}, "ωB97M-V against CCSD(T)-corrected": {"on_each_member's_sign": {"agree": 2, "disagree": 0}, "on_each_pair's_order": {"agree": 0, "disagree": 0, "too_close_to_tell": 1}, "mean_difference": -0.03, "mean_absolute_difference_as_percent_of_the_mean_size": 16.2, "mean_absolute_difference_in_changes_between_members_as_percent_of_their_mean_size": null}}}]}